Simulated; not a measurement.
{"subject": "Diffusion of Mo in place of Al, with one Al vacancy, along the coincidence interface of Al3Sc(111) with O-terminated α-quartz SiO2(0001)", "series": ["Vacancies, alone or with a guest, diffusing along the coincidence interface of Al3Sc(111) with O-terminated α-quartz SiO2(0001), in which the moving element changes", "Diffusion of Mo in place of Al, with one Al vacancy, along interfaces of Al3Sc (L12), in which the liner or cap changes"], "method": "Plane-wave PAW r²SCAN, at a cutoff of 540 eV, with no spin–orbit coupling, zero-point energy, tunnelling or entropy. The periodic cell has 148 sites and one defect, 10.0 Å from its images. Its size is fixed, as are the atoms at its second interface, 15.5 Å away through the Al3Sc and 10.6 Å on the other side. The perfect crystal's cell has 108 sites, and meshes that are about as dense. A learned potential proposed the defect's forms and the hops between them, some of several atoms at once, from 4.5 Å into the Al3Sc, where heights are negative, to 1.0 Å beyond the interface. The guest wasn't tried on the sites of the SiO2 or inside that, where it may lie lower. An optimiser of ours then relaxed on r²SCAN's forces the forms that might be lowest, and the forms and saddles of the lowest routes, aiming at 0.03 eV/Å, on 4 k-points and with a Gaussian smearing of 0.25 eV. Those runs had no spin. It passed by those of the host's hops that the potential, corrected by the case's DFT results, put about 0.3 eV or more under their route's top. For some lesser hop it found only a path that stays under the route's top, and no saddle. Hops in which atoms pass from site to site in a ring round the cell, or that take an antisite about half its width from the rest of the defect, were left out. Each relaxed hop was traced from end to end, in steps that move no atom by more than about 1 Å, so a short one may have no points but its ends and its top. No frequencies were calculated. Each energy is a single point on 27 k-points, with a search for lower electronic states, extrapolated from a smearing of 0.15 eV. There the program solves a few k-points and interpolates to the rest, and the search's trials take a coarser mesh. The other methods are such single points on r²SCAN's deciding structures, on 27 k-points, scaled to their own volume of Al3Sc: PBEsol (510 eV, lengths × 0.9961) and RPBE (510 eV, lengths × 1.0128). Lengths, charges and moments are r²SCAN's. A route is a chain of hops that carries Mo on without end, at least partly along the named direction, and its migration barrier is its highest point over that defect's lowest form. A guest and its vacancy or extra atom travel together, within about half the cell's width, so routes on which they part are left out. Of the host's atoms only Al was sent from site to site, so forms and routes with antisites weren't sought, though any that turned up count. They could raise or lower the barrier. Each migration barrier counts from the lowest state in its own cell, so where the interface binds the mover it can have a higher one than the crystal and still carry more.", "known_errors": "In random cases without a gap, a second search, twice as hard and on another potential, changed the easiest direction's value by 0.03 eV on average (2% of the mean value), and by over 0.1 eV in 4 of 32, and the other direction's by 0.02 eV on average (1% of the mean value), and by over 0.1 eV in 3 of 32. In tests, mostly of metals' grain boundaries, a new search in a cell of about twice the area changed the easiest direction's value by 0.15 eV on average (8% of the mean value), and by over 0.1 eV in 7 of 12, and the other direction's by 0.13 eV on average (6% of the mean value), and by over 0.1 eV in 3 of 11. One ordered boundary or interface at 0 K isn't a real one, which is more disordered and has many routes. ", "lab_check": "This sort missed its lab check, of activation energies along wires' interfaces. Differences between liners or caps were off by 0.39 eV, or 128% of their measured size. Real liners and caps are often amorphous, and ours are crystals.", "clean_interface": {"method": "r²SCAN", "surface_cells_of_wire_and_partner": [3, 4], "angle_between_their_shortest_lattice_vectors_deg": 30.0, "wire_strain_percent": 0, "partner_principal_strains_percent": [1.7, 1.7], "wire_thickness_A": 15.5, "partner_thickness_A": 10.6, "wire_atoms_in_a_full_layer": 12, "wire_atoms_added_at_the_interface": 8, "wires_outer_layers": [{"atoms": 8, "spacing_from_the_partners_first_layer_A": 1.27}], "pairs_across_the_interface": {"Al-O": {"shortest_A": 1.75, "within_2.24_A": {"pairs_per_nm2": 10.4, "mean_A": 1.86}}, "Al-Si": {"shortest_A": 2.98}, "Sc-O": {"shortest_A": 2.05, "within_2.83_A": {"pairs_per_nm2": 6.9, "mean_A": 2.21}}, "Sc-Si": {"shortest_A": 3.06, "within_3.37_A": {"pairs_per_nm2": 2.3, "mean_A": 3.07}}}, "work_of_parting_one_layer_within_the_wire_J_m2": 2.08, "partner": "Every layer of it has distorted, by 0.23 to 0.9 Å.", "found_by": "learned potentials' searches over translations and the number of the wire's formula units, with the lowest forms relaxed in r²SCAN. The orientation and termination were chosen, and the interface was kept sharp."}, "in_the_perfect_crystal": [{"defect": "Mo in place of Al, with one Al vacancy", "searched": {"PET-MAD": {"starts": 30, "forms": 9, "paths": 18}, "r²SCAN": {"forms": 2, "paths": 1}}, "forms": [{"form": "A", "Mo": {"neighbours_A": {"Al": [2.78, 2.78, 2.8, 2.8, 2.8, 2.8, 2.81, 2.81], "Sc": [2.88, 2.88, 2.94, 2.94]}, "next_atom_beyond_those_A": 4.08, "Voronoi_volume_A3": 16.1, "from_the_nearest_Al_site_A": 0.03, "Bader_charge_e": -1.28}, "emptiest_Al_site_before_it_was_emptied": {"neighbours_A": {"Sc": [2.89, 2.89, 2.89, 2.89], "Al": [2.89, 2.89, 2.89, 2.89, 2.89, 2.89, 2.89, 2.89]}, "next_atom_beyond_those_A": 4.09, "Voronoi_volume_A3": 17.1}, "nearest_atom_to_that_site_now_A": 2.86, "Mo_to_that_A": 4.06, "over_the_lowest_form_eV": {"r²SCAN": 0.0}}, {"form": "B", "Mo": {"neighbours_A": {"Al": [2.77, 2.77, 2.79, 2.8, 2.8, 2.8, 2.81], "Sc": [2.9, 2.9, 2.9, 2.9]}, "next_atom_beyond_those_A": 4.06, "Voronoi_volume_A3": 17.3, "from_the_nearest_Al_site_A": 0.02, "Bader_charge_e": -1.21}, "emptiest_Al_site_before_it_was_emptied": {"neighbours_A": {"Sc": [2.89, 2.89, 2.89, 2.89], "Al": [2.89, 2.89, 2.89, 2.89, 2.89, 2.89, 2.89, 2.89]}, "next_atom_beyond_those_A": 4.09, "Voronoi_volume_A3": 17.1}, "nearest_atom_to_that_site_now_A": 2.8, "Mo_to_that_A": 2.89, "over_the_lowest_form_eV": {"r²SCAN": 0.7}}], "main_hops": [{"hop": 1, "between_forms": ["B", "B"], "atoms_that_move_A": [["Mo", 2.89]], "Mo_at_the_top": {"neighbours_A": {"Al": [2.52, 2.53, 2.84, 2.84], "Sc": [2.76, 2.77]}, "next_atom_beyond_those_A": 3.33, "Voronoi_volume_A3": 20.9, "Bader_charge_e": -1.46}, "top_over_its_two_ends_eV": {"r²SCAN": [1.34, 1.34]}, "top_over_the_lowest_form_eV": {"r²SCAN": 2.04}}], "lowest_route_in_any_direction": {"hops_in_a_repeat": 6, "repeat_A": 4.09, "highest_hop": 1, "migration_barrier_eV": {"r²SCAN": 2.04, "PBEsol": 1.96, "RPBE": 1.91}}}], "at_the_interface": [{"defect": "Mo in place of Al, with one Al vacancy", "searched": {"PET-MAD": {"starts": 242, "forms": 288, "paths": 379}, "r²SCAN": {"forms": 37, "paths": 12, "further_tops_looked_at": 15}}, "forms": [{"form": "A", "Mo": {"height_A": -2.85, "neighbours_A": {"Al": [2.58, 2.72, 2.73, 2.79, 2.8, 2.81, 2.89, 2.94], "Sc": [2.89, 2.92, 3.11]}, "next_atom_beyond_those_A": 3.75, "Voronoi_volume_A3": 16.8, "from_the_nearest_Al_site_A": 0.02}, "emptiest_Al_site_before_it_was_emptied": {"height_A": -0.8, "neighbours_A": {"O": [1.89]}, "next_atom_beyond_those_A": 2.56, "Voronoi_volume_A3": 19.0}, "nearest_atom_to_that_site_now_A": 2.21, "Mo_to_that_A": 4.39, "over_the_lowest_form_eV": {"r²SCAN": 0.0}}, {"form": "B", "Mo": {"height_A": -2.84, "neighbours_A": {"Al": [2.61, 2.62, 2.75, 2.79, 2.79, 2.81, 2.91, 2.98], "Sc": [2.91, 2.94, 3.13]}, "next_atom_beyond_those_A": 3.83, "Voronoi_volume_A3": 16.7, "from_the_nearest_Al_site_A": 0.04}, "emptiest_Al_site_before_it_was_emptied": {"height_A": -0.8, "neighbours_A": {"O": [1.89]}, "next_atom_beyond_those_A": 2.56, "Voronoi_volume_A3": 19.0}, "nearest_atom_to_that_site_now_A": 2.25, "Mo_to_that_A": 4.39, "over_the_lowest_form_eV": {"r²SCAN": 0.03}}, {"form": "C", "Mo": {"height_A": -2.8, "neighbours_A": {"Al": [2.69, 2.82, 2.83, 2.84, 2.89, 2.93, 3.03, 3.46], "Sc": [2.95, 2.97, 2.99]}, "next_atom_beyond_those_A": 3.99, "Voronoi_volume_A3": 19.3, "from_the_nearest_Al_site_A": 0.15}, "emptiest_Al_site_before_it_was_emptied": {"height_A": -3.14, "neighbours_A": {"Al": [2.64, 2.76, 2.8, 2.8, 2.81, 2.88, 3.04, 3.05], "Sc": [2.88, 2.89, 2.94]}, "next_atom_beyond_those_A": 3.91, "Voronoi_volume_A3": 17.4}, "nearest_atom_to_that_site_now_A": 2.23, "Mo_to_that_A": 2.89, "over_the_lowest_form_eV": {"r²SCAN": 2.0}}, {"form": "D", "Mo": {"height_A": -2.87, "neighbours_A": {"Al": [2.54, 2.59, 2.79, 2.79, 2.85, 2.92, 2.94], "Sc": [2.92, 2.97, 3.02]}, "next_atom_beyond_those_A": 3.88, "Voronoi_volume_A3": 18.4, "from_the_nearest_Al_site_A": 0.35}, "emptiest_Al_site_before_it_was_emptied": {"height_A": -2.83, "neighbours_A": {"Al": [2.83, 2.83, 2.87, 2.87, 2.99, 3.02, 3.04, 3.08], "Sc": [2.88, 2.89, 3.05]}, "next_atom_beyond_those_A": 3.91, "Voronoi_volume_A3": 19.2}, "nearest_atom_to_that_site_now_A": 2.7, "Mo_to_that_A": 2.86, "over_the_lowest_form_eV": {"r²SCAN": 2.4}}], "main_hops": [{"hop": 1, "between_forms": ["D", "C"], "atoms_that_move_A": [["Mo", 2.71], ["Al", 0.9], ["O", 0.85]], "Mo_at_the_top": {"height_A": -2.98, "neighbours_A": {"Al": [2.45, 2.68, 2.77, 2.88, 3.03], "Sc": [2.72, 2.74]}, "next_atom_beyond_those_A": 3.4, "Voronoi_volume_A3": 20.5}, "top_over_its_two_ends_eV": {"r²SCAN": [0.86, 1.27]}, "top_over_the_lowest_form_eV": {"r²SCAN": 3.26}}], "lowest_route_along_[10-1]": {"highest_hop": 1, "migration_barrier_eV": {"r²SCAN": 3.26, "PBEsol": 3.02, "RPBE": 3.19}}, "lowest_route_along_[-12-1]": {"highest_hop": 1, "migration_barrier_eV": {"r²SCAN": 3.26, "PBEsol": 3.02, "RPBE": 3.19}}}], "result": {"in the perfect crystal": {"migration_barrier_eV": {"r²SCAN": 2.04, "PBEsol": 1.96, "RPBE": 1.91}}, "along [10-1]": {"migration_barrier_eV": {"r²SCAN": 3.26, "PBEsol": 3.02, "RPBE": 3.19}}, "along [-12-1]": {"migration_barrier_eV": {"r²SCAN": 3.26, "PBEsol": 3.02, "RPBE": 3.19}}, "easiest_top_over_the_lowest_state_in_the_perfect_crystal_eV": {"r²SCAN": 1.14, "PBEsol": 1.01, "RPBE": 1.13}, "easiest_direction_less_the_perfect_crystal_eV": {"r²SCAN": 1.23, "PBEsol": 1.06, "RPBE": 1.28}, "with_the_segregation_energy_counted": {"about": "That difference plus the segregation energy is the change in the activation energy of the flux that this defect carries, while it's dilute and in equilibrium with the perfect crystal. A strongly bound one soon fills its sites, and then gains less. Another defect may carry more.", "easiest_direction_less_the_perfect_crystal_eV": {"r²SCAN": -0.9, "PBEsol": -0.95, "RPBE": -0.78}, "agreement": "The methods agree on the sign. In r²SCAN, PBEsol and RPBE that flux has a lower activation energy along the interface. They span 0.17 eV, or 18% of the largest."}, "log10_rates": {"about": "The common logarithm of (kT/h) exp(−E/kT), per second, with that migration barrier as E. The prefactor is assumed, and entropies and correlation are left out, so it may be off by a few powers of ten. It's for a defect that is already there.", "at_100_C": {"easiest direction": {"r²SCAN": -31.1, "PBEsol": -27.9, "RPBE": -30.2, "spread": 3.2}, "perfect crystal": {"r²SCAN": -14.7, "PBEsol": -13.6, "RPBE": -12.9, "spread": 1.8}}, "at_400_C": {"easiest direction": {"r²SCAN": -11.3, "PBEsol": -9.5, "RPBE": -10.7, "spread": 1.8}, "perfect crystal": {"r²SCAN": -2.1, "PBEsol": -1.5, "RPBE": -1.2, "spread": 0.9}}}}, "structures": {"of": "Mo in place of Al, with one Al vacancy, at the interface, relaxed in r²SCAN", "cell_A": [[8.6688, 5.0049, 0.0], [-8.6688, 5.0049, 0.0], [-0.9895, 0.6145, 26.0755]], "interface_at_z_A": 13.04, "symbols": "Sc Sc Sc Si Si Si Si O O O O O O O O Al Al Al Al Al Al Al Al Al Sc Sc Sc Sc Sc Sc Sc Sc Sc Sc Sc Sc Sc Sc Sc O O O O O O O O Si Si Si Si O O O O O O O O Si Si Si Si O O O O O O O O Si Si Si Si O O O O O O O O Si Si Si Si O O O O O O O O Sc Sc Al Al Al Al Al Al Al Al Al Al Al Al Al Al Al Al Al Al Al Al Al Al Al Al Al Al Al Al Al Al Al Al Al Al Al Al Al Al Al Al Al Al Al Al Al Al Al Al Al Mo", "lowest_form_A": [[6.62, 5.9, 24.07], [3.77, 0.8, 24.43], [0.77, 5.94, 24.16], [2.35, 1.06, 21.57], [6.81, -1.49, 21.54], [7.24, 3.11, 21.75], [2.38, 6.01, 21.69], [2.1, 2.58, 21.96], [6.52, -0.01, 22.06], [7.32, 4.43, 22.68], [1.9, 7.37, 22.42], [2.56, 5.07, 23.05], [7.75, 2.05, 22.97], [7.21, -2.46, 22.8], [2.21, 0.18, 22.99], [-0.45, 3.31, 24.2], [0.95, 0.93, 24.43], [4.86, -1.76, 24.42], [5.02, 3.24, 24.4], [6.53, 0.67, 23.71], [2.22, 3.28, 23.62], [2.31, 8.43, 23.85], [3.84, 5.72, 24.38], [-0.73, 8.46, 24.28], [1.81, 8.48, 0.44], [7.59, -1.42, 0.41], [4.67, 3.49, 0.65], [4.69, 6.84, 2.92], [1.81, 1.86, 2.89], [7.6, 1.87, 2.9], [7.57, 5.19, 5.27], [4.7, 0.17, 5.27], [1.81, 5.2, 5.27], [1.8, 8.53, 7.57], [7.59, -1.48, 7.65], [4.67, 3.49, 7.64], [4.68, 6.86, 10.14], [1.8, 1.86, 9.88], [7.56, 1.84, 9.9], [3.35, 3.18, 13.75], [-0.36, 5.56, 13.69], [0.27, 0.18, 13.33], [4.08, -2.05, 13.43], [0.72, 3.21, 13.36], [5.36, 1.52, 13.4], [6.13, 6.33, 13.73], [1.18, 7.81, 13.77], [0.24, 4.32, 14.47], [4.35, 2.2, 14.5], [4.84, 6.92, 14.46], [0.46, 9.07, 14.51], [3.62, 0.85, 15.08], [7.76, -1.62, 15.19], [7.72, 3.56, 15.09], [3.76, 5.82, 14.98], [1.36, 4.77, 15.53], [5.23, 2.89, 15.65], [5.29, -2.22, 15.77], [1.27, -0.16, 15.69], [2.61, 0.5, 16.31], [6.68, -1.74, 16.41], [6.63, 3.36, 16.27], [2.68, 5.48, 16.14], [2.4, 1.87, 17.15], [6.48, -0.27, 17.03], [6.36, 4.78, 16.99], [2.28, 6.88, 16.86], [3.25, 4.42, 17.24], [7.16, 2.26, 17.34], [7.21, -2.8, 17.51], [3.25, -0.63, 17.25], [2.81, 3.13, 18.11], [6.99, 0.84, 18.08], [7.0, 5.72, 18.14], [2.81, 7.98, 17.92], [4.05, 2.76, 19.08], [-0.24, 5.4, 18.67], [-0.27, 10.08, 18.57], [4.12, 7.4, 18.66], [1.52, 3.49, 19.0], [5.9, 0.92, 19.26], [6.0, 5.77, 19.42], [1.65, 8.28, 19.0], [0.45, 4.42, 19.76], [4.89, 1.84, 20.13], [4.84, 6.77, 19.94], [0.57, 9.26, 19.68], [3.85, 0.9, 20.95], [-0.65, 3.49, 20.45], [-0.4, 8.27, 20.52], [3.74, 5.99, 20.84], [1.16, 5.39, 20.84], [5.78, 2.76, 21.14], [5.48, -2.09, 20.84], [1.28, 0.37, 20.58], [4.5, -0.18, 12.48], [7.82, -3.18, 12.91], [3.25, 1.0, 0.59], [4.7, -1.47, 0.64], [0.34, 1.06, 0.52], [0.36, 6.04, 0.5], [1.83, 3.58, 0.51], [6.13, 1.06, 0.63], [6.17, 6.02, 0.58], [7.55, 3.56, 0.48], [3.32, 6.02, 0.43], [6.16, -0.67, 2.91], [7.59, -3.14, 2.88], [3.24, -0.66, 2.91], [3.23, 4.37, 2.91], [4.7, 1.84, 2.94], [0.36, 4.36, 2.87], [0.36, 9.37, 2.88], [1.8, 6.85, 2.88], [6.14, 4.36, 2.94], [0.35, 2.69, 5.26], [1.8, 0.18, 5.25], [6.15, -2.32, 5.28], [6.14, 2.68, 5.27], [7.59, 0.18, 5.27], [3.25, 2.69, 5.27], [3.27, 7.67, 5.29], [4.68, 5.18, 5.3], [0.36, 7.69, 5.25], [3.25, 0.98, 7.6], [4.7, -1.49, 7.66], [0.32, 0.99, 7.63], [0.43, 6.02, 7.69], [1.8, 3.54, 7.62], [6.12, 0.98, 7.62], [6.09, 6.02, 7.68], [7.56, 3.54, 7.61], [3.19, 6.02, 7.8], [6.18, -0.7, 10.14], [7.58, -3.2, 10.02], [3.17, -0.75, 9.97], [3.17, 4.43, 10.14], [4.64, 1.79, 9.99], [0.46, 4.46, 10.02], [0.38, 9.27, 9.95], [6.12, 4.35, 10.12], [0.18, 6.62, 12.4], [2.54, 7.78, 12.46], [6.28, 2.31, 12.09], [2.24, 2.95, 12.41], [1.69, 0.29, 12.07], [1.77, 6.84, 10.18]], "top_of_the_easiest_route_A": [[6.62, 5.9, 24.07], [3.77, 0.8, 24.43], [0.77, 5.94, 24.16], [2.35, 1.06, 21.57], [6.81, -1.49, 21.54], [7.24, 3.11, 21.75], [2.38, 6.01, 21.69], [2.1, 2.58, 21.96], [6.52, -0.01, 22.06], [7.32, 4.43, 22.68], [1.9, 7.37, 22.42], [2.56, 5.07, 23.05], [7.75, 2.05, 22.97], [7.21, -2.46, 22.8], [2.21, 0.18, 22.99], [-0.45, 3.31, 24.2], [0.95, 0.93, 24.43], [4.86, -1.76, 24.42], [5.02, 3.24, 24.4], [6.53, 0.67, 23.71], [2.22, 3.28, 23.62], [2.31, 8.43, 23.85], [3.84, 5.72, 24.38], [-0.73, 8.46, 24.28], [1.78, 8.45, 0.45], [7.56, -1.45, 0.42], [4.64, 3.46, 0.66], [4.63, 6.79, 2.94], [1.74, 1.8, 2.89], [7.55, 1.82, 2.9], [7.49, 5.11, 5.31], [4.62, 0.1, 5.28], [1.75, 5.12, 5.3], [1.7, 8.38, 7.71], [7.47, -1.61, 7.7], [4.56, 3.31, 7.54], [4.51, 7.08, 10.17], [1.71, 1.91, 9.88], [7.52, 1.77, 9.92], [3.26, 3.28, 13.83], [-0.53, 5.83, 13.93], [0.29, 0.53, 13.46], [4.0, -1.98, 13.43], [0.82, 3.72, 13.22], [5.26, 1.68, 13.27], [6.06, 6.35, 13.56], [1.03, 8.02, 13.68], [0.25, 4.57, 14.48], [4.32, 2.28, 14.46], [4.81, 6.99, 14.4], [0.43, 9.31, 14.53], [3.67, 0.91, 15.08], [7.87, -1.59, 15.08], [7.7, 3.78, 15.11], [3.8, 5.87, 14.99], [1.35, 4.95, 15.58], [5.24, 2.95, 15.6], [5.41, -2.18, 15.64], [1.33, -0.12, 15.74], [2.68, 0.57, 16.32], [6.8, -1.72, 16.32], [6.61, 3.43, 16.26], [2.71, 5.57, 16.16], [2.43, 1.94, 17.14], [6.6, -0.27, 16.96], [6.29, 4.79, 17.05], [2.36, 7.0, 16.85], [3.25, 4.5, 17.25], [7.17, 2.29, 17.27], [7.28, -2.81, 17.42], [3.33, -0.54, 17.29], [2.82, 3.2, 18.12], [7.0, 0.87, 18.04], [7.01, 5.76, 18.13], [2.86, 8.07, 17.94], [4.05, 2.82, 19.1], [-0.25, 5.47, 18.69], [-0.27, 10.08, 18.56], [4.16, 7.46, 18.66], [1.5, 3.54, 18.98], [5.85, 0.95, 19.17], [6.04, 5.86, 19.43], [1.68, 8.34, 19.0], [0.43, 4.45, 19.76], [4.88, 1.85, 20.1], [4.84, 6.8, 19.95], [0.56, 9.28, 19.69], [3.84, 0.9, 20.91], [-0.68, 3.5, 20.42], [-0.4, 8.28, 20.52], [3.72, 6.0, 20.8], [1.15, 5.39, 20.86], [5.8, 2.74, 21.12], [5.45, -2.07, 20.89], [1.26, 0.4, 20.59], [4.52, -0.08, 12.46], [8.03, -2.74, 12.82], [3.23, 0.96, 0.6], [4.67, -1.5, 0.64], [0.31, 1.03, 0.52], [0.33, 6.01, 0.51], [1.8, 3.56, 0.51], [6.1, 1.03, 0.63], [6.14, 5.99, 0.59], [7.52, 3.53, 0.49], [3.29, 5.99, 0.44], [6.1, -0.72, 2.93], [7.53, -3.2, 2.9], [3.17, -0.72, 2.92], [3.17, 4.32, 2.92], [4.64, 1.78, 2.94], [0.3, 4.3, 2.89], [0.3, 9.32, 2.9], [1.75, 6.81, 2.9], [6.09, 4.31, 2.96], [0.26, 2.61, 5.28], [1.71, 0.1, 5.28], [6.07, -2.39, 5.31], [6.09, 2.59, 5.27], [7.52, 0.1, 5.28], [3.15, 2.6, 5.22], [3.18, 7.62, 5.32], [4.61, 5.14, 5.33], [0.3, 7.62, 5.28], [3.12, 0.89, 7.58], [4.58, -1.58, 7.66], [0.2, 0.88, 7.68], [0.28, 5.9, 7.66], [1.67, 3.42, 7.57], [6.04, 0.87, 7.64], [5.94, 5.84, 7.85], [7.44, 3.45, 7.68], [3.17, 5.8, 7.94], [6.19, -0.71, 10.21], [7.37, -3.4, 10.09], [3.09, -0.58, 9.99], [5.85, 5.36, 12.04], [0.25, 4.3, 10.14], [0.31, 9.32, 10.09], [1.68, 6.67, 10.32], [-0.19, 6.92, 12.59], [5.98, 2.72, 11.94], [2.44, 8.05, 12.44], [4.6, 1.71, 9.91], [2.38, 3.31, 12.28], [1.7, 0.55, 12.15], [4.81, 4.38, 10.06]]}, "run_times": ["search for forms and paths on the learned potential PET-MAD (147 atoms): 9,691 s on 16 vCPUs (AMD EPYC).", "r²SCAN relaxations of forms, paths and saddles in the DFT code, 15 runs (147 atoms): 14 to 271 s each on one H100.", "force constants on the learned potential PET-MAD, from which DFT's optimiser starts, 12 runs (147 atoms): 42 to 317 s each on 8 vCPUs (AMD EPYC, Intel Xeon).", "search for forms and paths on the learned potential PET-MAD, 14 runs (107 to 147 atoms): 3 to 2,096 s each on 8 vCPUs (AMD EPYC, Intel Xeon).", "r²SCAN single point, with a search for lower electronic states, in the DFT code, 5 runs (147 atoms): 40 to 44 s each on one H100.", "PBEsol stresses of the perfect crystal, for its lattice, in the DFT code (4 atoms): 5 s on 16 vCPUs (AMD EPYC).", "PBEsol single point, with a search for lower electronic states, in the DFT code, 3 runs (147 atoms): 19 to 21 s each on one H100.", "RPBE stresses of the perfect crystal, for its lattice, in the DFT code (4 atoms): 5 s on 16 vCPUs (AMD EPYC).", "RPBE single point, with a search for lower electronic states, in the DFT code, 3 runs (147 atoms): 21 to 31 s each on one H100.", "r²SCAN single point, with a search for lower electronic states, in the DFT code (148 atoms): 692 s on 16 vCPUs (AMD EPYC).", "PBEsol single point, with a search for lower electronic states, in the DFT code (148 atoms): 256 s on 16 vCPUs (AMD EPYC).", "RPBE single point, with a search for lower electronic states, in the DFT code (148 atoms): 283 s on 16 vCPUs (AMD EPYC).", "r²SCAN relaxations of forms, paths and saddles in the DFT code, 3 runs (107 atoms): 176 to 574 s each on 8 vCPUs (AMD EPYC 9755).", "r²SCAN single point, with a search for lower electronic states, in the DFT code, 4 runs (107 to 108 atoms): 405 to 833 s each on 8 vCPUs (AMD EPYC, AMD EPYC 9755, Intel Xeon).", "PBEsol single point, with a search for lower electronic states, in the DFT code, 3 runs (107 to 108 atoms): 174 to 244 s each on 8 vCPUs (AMD EPYC, AMD EPYC 9755).", "RPBE single point, with a search for lower electronic states, in the DFT code, 3 runs (107 to 108 atoms): 138 to 341 s each on 8 vCPUs (AMD EPYC, Intel Xeon 6975P-C)."]}